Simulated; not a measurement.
{"solid": "Ta3N5", "about": "A crystal that was tested as a rival to conductors in their atomic layer deposition. It may be unstable, or no solid at these temperatures. It was relaxed from a database's structure, with no shaking. No other forms were searched, so this needn't be the lowest or the usual one.", "method": "Plane-wave PAW DFT, with no Hubbard U or spin–orbit coupling. rev-vdW-DF2 made the structures, and the other functionals are single points on those. Each energy had a search for lower electronic states, and is extrapolated to no smearing. optB88-vdW is close kin to rev-vdW-DF2, so their agreement shows little, and RPBE has no dispersion, which leaves layered and molecular crystals strained or unbound. Every functional's thermal terms come from rev-vdW-DF2's harmonic phonons (by phonopy), at a fixed volume, with no electronic, magnetic or configurational entropy. Melting, sublimation and other changes of phase are ignored.", "lab_check": "This sort of solid hasn't been checked against measurements here.", "formation_in_eV_an_atom": {"from": "solid Ta and N₂ as an ideal gas at 1 bar", "static_energy": {"rev-vdW-DF2": -1.164, "r²SCAN+rVV10": -1.309, "optB88-vdW": -1.232, "RPBE": -0.882}, "agreement_on_that": "The methods agree on the sign, and range over 0.43 eV an atom, or 37% of their mean.", "enthalpy_at_298_K": {"rev-vdW-DF2": -1.163, "r²SCAN+rVV10": -1.308, "optB88-vdW": -1.231, "RPBE": -0.88}, "free_energy_at_200_°C": {"rev-vdW-DF2": -0.89, "r²SCAN+rVV10": -1.035, "optB88-vdW": -0.958, "RPBE": -0.607}, "free_energy_at_300_°C": {"rev-vdW-DF2": -0.833, "r²SCAN+rVV10": -0.978, "optB88-vdW": -0.901, "RPBE": -0.551}, "free_energy_at_400_°C": {"rev-vdW-DF2": -0.777, "r²SCAN+rVV10": -0.922, "optB88-vdW": -0.845, "RPBE": -0.495}}, "in_rev-vdW-DF2": {"space_group": "Cmcm (63)", "volume_in_Å³_an_atom": 12.87, "shortest_distances_in_Å": {"N–N": 2.646, "N–Ta": 1.954, "Ta–Ta": 3.006}, "structure": {"cell": {"a_Å": 5.495, "b_Å": 5.495, "c_Å": 10.305, "alpha": 90.0, "beta": 90.0, "gamma": 138.563}, "fractional_positions": "Ta 0.1977 0.8023 0.2500; Ta 0.8666 0.1334 0.4402; Ta 0.1334 0.8666 0.5598; Ta 0.1334 0.8666 0.9402; Ta 0.8023 0.1977 0.7500; Ta 0.8666 0.1334 0.0598; N 0.0470 0.9530 0.3805; N 0.6913 0.3087 0.5736; N 0.3087 0.6913 0.4264; N 0.6913 0.3087 0.9264; N 0.2366 0.7634 0.7500; N 0.3087 0.6913 0.0736; N 0.0470 0.9530 0.1195; N 0.9530 0.0470 0.8805; N 0.7634 0.2366 0.2500; N 0.9530 0.0470 0.6195"}, "phonons": {"atoms_in_the_supercell": 80, "highest_in_cm⁻¹_with_no_LO–TO_splitting": 926, "zero_point_energy_in_eV_an_atom": 0.072, "entropy_at_298_K_in_J/K_a_mole_of_formula_units": 157.2}}, "Kohn–Sham_gap_in_eV_on_the_k-mesh,_which_can_miss_the_band_edges_or_a_crossing": {"rev-vdW-DF2": 1.24, "r²SCAN+rVV10": 1.6, "optB88-vdW": 1.28, "RPBE": 1.31}, "run_times": ["rev-vdW-DF2 relaxation of a crystal (16 atoms): 15 s on 16 vCPUs (AMD EPYC).", "rev-vdW-DF2 single point, with a search for lower electronic states (16 atoms): 32 s on 16 vCPUs (AMD EPYC).", "r²SCAN+rVV10 single point, with a search for lower electronic states (16 atoms): 47 s on 16 vCPUs (AMD EPYC).", "optB88-vdW single point, with a search for lower electronic states (16 atoms): 26 s on 16 vCPUs (AMD EPYC).", "RPBE single point, with a search for lower electronic states (16 atoms): 21 s on 16 vCPUs (AMD EPYC).", "rev-vdW-DF2 forces for phonopy's finite displacements, in the DFT code (80 atoms): 404 s on 16 vCPUs (AMD EPYC)."]}